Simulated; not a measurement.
{"material": "YIn3", "structure_type": "space group Pm-3m", "space_group": "Pm-3m (221)", "method": "Plane-wave PAW DFT, on a perfect, fully ordered crystal. r²SCAN, PBEsol and RPBE each relaxed it at 0 K within its space group, and searched its primitive cell for a lower electronic or magnetic state. Each keeps its own lattice. The main method is r²SCAN, whose lattice and moments any further method takes, with no such search. Spin–orbit coupling is left out unless it's named. The values are thermal means at 295 K over the interpolated bands' Fermi surface, of both spins. ρλ is the resistivity times the mean free path if every state has the same path, and at equal specularity and reflection a lower one usually means that walls and grain boundaries cost less. Its mean is that of the mean conductivity. The ballistic conductance is per area of the named plane. Sheets are counted in the double-zone scheme where the space group sticks bands together. These values have no lab check of their own.", "conventional_cell_by_method": {"r²SCAN": {"a_A": 4.6156}, "PBEsol": {"a_A": 4.565}, "RPBE": {"a_A": 4.7098}}, "primitive_cell_in_r²SCAN": {"vectors_A": [[4.6156, 0.0, 0.0], [0.0, 4.6156, 0.0], [0.0, 0.0, 4.6156]], "fractional_sites": [["Y", 0.0, 0.0, 0.0], ["In", 0.0, 0.5, 0.5], ["In", 0.5, 0.0, 0.5], ["In", 0.5, 0.5, 0.0]]}, "by_method": {"r²SCAN": {"rho_lambda_1e-16_ohm_m2": 11.3, "ballistic_conductance_1e15_S_m2": {"(001)": 0.665, "(110)": 0.664, "(111)": 0.652, "mean over all planes": 0.665}, "area_of_both_spins_per_A2": 27.1, "mean_speed_1e5_m_s": 9.74, "states_per_eV_and_atom": 0.489}, "PBEsol": {"rho_lambda_1e-16_ohm_m2": 11.1, "ballistic_conductance_1e15_S_m2": {"(001)": 0.677, "(110)": 0.677, "(111)": 0.664, "mean over all planes": 0.677}, "area_of_both_spins_per_A2": 27.6, "mean_speed_1e5_m_s": 9.25, "states_per_eV_and_atom": 0.507}, "RPBE": {"rho_lambda_1e-16_ohm_m2": 11.7, "ballistic_conductance_1e15_S_m2": {"(001)": 0.641, "(110)": 0.64, "(111)": 0.63, "mean over all planes": 0.642}, "area_of_both_spins_per_A2": 26.2, "mean_speed_1e5_m_s": 9.01, "states_per_eV_and_atom": 0.544}, "r²SCAN with spin–orbit coupling": {"rho_lambda_1e-16_ohm_m2": 11.4, "ballistic_conductance_1e15_S_m2": {"(001)": 0.657, "(110)": 0.657, "(111)": 0.645, "mean over all planes": 0.658}, "area_of_both_spins_per_A2": 26.8, "mean_speed_1e5_m_s": 9.53, "states_per_eV_and_atom": 0.501}, "LAK": {"rho_lambda_1e-16_ohm_m2": 11.7, "ballistic_conductance_1e15_S_m2": {"(001)": 0.645, "(110)": 0.644, "(111)": 0.631, "mean over all planes": 0.644}, "area_of_both_spins_per_A2": 26.2, "mean_speed_1e5_m_s": 9.78, "states_per_eV_and_atom": 0.473}, "TASK": {"rho_lambda_1e-16_ohm_m2": 11.1, "ballistic_conductance_1e15_S_m2": {"(001)": 0.677, "(110)": 0.674, "(111)": 0.663, "mean over all planes": 0.675}, "area_of_both_spins_per_A2": 27.5, "mean_speed_1e5_m_s": 10.6, "states_per_eV_and_atom": 0.456}, "HSE06": {"rho_lambda_1e-16_ohm_m2": 11.2, "ballistic_conductance_1e15_S_m2": {"(001)": 0.667, "(110)": 0.666, "(111)": 0.655, "mean over all planes": 0.667}, "area_of_both_spins_per_A2": 27.2, "mean_speed_1e5_m_s": 10.5, "states_per_eV_and_atom": 0.456}}, "mean_rho_lambda": {"range_across_methods_as_percent_of_their_mean": 5.4, "over_copper's_in_the_same_functional": {"r²SCAN": 1.72, "PBEsol": 1.7, "RPBE": 1.69, "r²SCAN with spin–orbit coupling": 1.73, "LAK": 1.77, "TASK": 1.69, "HSE06": 1.71}}, "sheets_in_r²SCAN_at_0_K_with_at_least_1_percent_of_the_area": [{"copies": 1, "form": "open", "percent_of_the_area": 79.0, "mean_speed_1e5_m_s": 8.26}, {"copies": 1, "form": "closed, around electrons", "percent_of_the_area": 21.0, "mean_speed_1e5_m_s": 14.5}], "percent_of_the_projected_states_within_0.1_eV_of_the_Fermi_level_in_r²SCAN": {"Y s": 2, "Y d": 32, "In s": 20, "In p": 45, "In d": 2}, "run_times": ["r²SCAN relaxation of the crystal, with a search for lower electronic states, in the DFT code (4 atoms): 54 s on 32 vCPUs (Intel Xeon).", "PBEsol relaxation of the crystal, with a search for lower electronic states, in the DFT code (4 atoms): 12 s on 32 vCPUs (AMD EPYC).", "RPBE relaxation of the crystal, with a search for lower electronic states, in the DFT code (4 atoms): 12 s on 32 vCPUs (AMD EPYC).", "r²SCAN Fermi surface, in the DFT code (4 atoms): 18 s on 16 vCPUs (AMD EPYC).", "PBEsol Fermi surface, in the DFT code (4 atoms): 10 s on 16 vCPUs (AMD EPYC).", "RPBE Fermi surface, in the DFT code (4 atoms): 7 s on 16 vCPUs (Intel Xeon 6975P-C).", "r²SCAN with spin–orbit coupling Fermi surface, in the DFT code (4 atoms): 12 s on 16 vCPUs (Intel Xeon).", "LAK Fermi surface, in the DFT code (4 atoms): 5 s on 16 vCPUs (AMD EPYC 9R45).", "TASK Fermi surface, in the DFT code (4 atoms): 11 s on 16 vCPUs (AMD EPYC 9755).", "HSE06 Fermi surface, in the DFT code (4 atoms): 13 s on 16 vCPUs (Intel Xeon 6975P-C)."]}